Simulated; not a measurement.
{"formula": "Cs8O3Cl2", "space_group": "C2/m", "property": "Bader charges", "method": {"name": "r²SCAN+rVV10, with Bader's analysis of the density", "program": "our DFT code", "known_error": "In our tests on over 100 crystals, our DFT code's and VASP's mean charges of an element differed by 0.01 e in the median, and by about 0.3 e at most, in perchlorates, where our DFT code's match a calculation with all the electrons."}, "notes": ["A Bader charge is not an oxidation state: in a salt it's usually smaller, and in an alloy it also counts how the atoms share the space.", "Our own script averages the atoms' charges, and gives any maximum of the density on a bond between two like atoms of a non-metal or metalloid to those atoms.", "The remaining notes are on the crystal's structure and ground state.", "The gap in r²SCAN+rVV10 is typically 20 to 30% too narrow, by our tests."], "structure": {"cell": {"a": 16.107, "b": 8.472, "c": 7.536, "beta": 107.31}, "sites": [["Cs", "4i", 0.1003, 0, 0.401], ["Cs", "4i", 0.3814, 0, 0.5043], ["Cs", "8j", 0.0985, 0.2253, 0.8847], ["O", "2a", 0, 0, 0], ["O", "4h", 0, 0.2604, 0.5], ["Cl", "4i", 0.2702, 0, 0.8295]], "relaxed_in": "r²SCAN+rVV10", "starting_structure": "a guess, made by putting other elements into a known structure and scaling its cell"}, "values": {"mean_charges_e": {"Cs": 0.76, "O": -1.45, "Cl": -0.87}, "mean_basin_volumes_Å3": {"Cs": 39.7, "O": 19.6, "Cl": 39.7}}, "ground_state": {"method": "r²SCAN+rVV10", "program": "our DFT code", "energy_above_hull_meV_per_atom": 47, "magnetic_order": "none"}, "notes_on_the_results": {"notes": ["The basins leave out 7% of the cell, where the density is under 0.001 electrons per bohr³."]}, "run_times": {"this_property": ["Our DFT code, r²SCAN+rVV10 single point with Bader charges (13 atoms, 84 k-points): 18 s on 16 vCPUs (Intel Xeon)."]}}